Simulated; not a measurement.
{"formula": "Cu5Sb2", "space_group": "Ibam", "property": "Bader charges", "method": {"name": "r²SCAN, with Bader's analysis of the density", "program": "our DFT code", "known_error": "In our tests on over 100 crystals, our DFT code's and VASP's mean charges of an element differed by 0.01 e in the median, and by about 0.3 e at most, in perchlorates, where our DFT code's match a calculation with all the electrons."}, "notes": ["Sites are numbered by element in the order of the structure's list, and are given only where an element's atoms differ by 0.05 e or more.", "A Bader charge is not an oxidation state: in a salt it's usually smaller, and in an alloy it also counts how the atoms share the space.", "Our own script averages the atoms' charges, and gives any maximum of the density on a bond between two like atoms of a non-metal or metalloid to those atoms.", "Electrons between the atoms, as in an electride, count as an atom's unless the density has a maximum there.", "The values leave out spin–orbit coupling."], "structure": {"cell": {"a": 6.376, "b": 11.618, "c": 5.766}, "sites": [["Cu", "4a", 0, 0, 0.25], ["Cu", "8g", 0, 0.227, 0.25], ["Cu", "8j", 0.2246, 0.3738, 0], ["Sb", "8j", 0.2071, 0.6116, 0]], "relaxed_in": "r²SCAN", "starting_structure": "a guess, made by putting other elements into another crystal's structure, and relaxing or resizing it with learned potentials"}, "values": {"mean_charges_e": {"Cu": 0.04, "Sb": -0.09}, "charges_of_unlike_sites_e": {"Cu1": 0.05, "Cu2": 0.01, "Cu3": 0.06}, "mean_basin_volumes_Å3": {"Cu": 12.5, "Sb": 22.0}}, "ground_state": {"method": "r²SCAN", "program": "our DFT code", "energy_above_hull_meV_per_atom": 94, "magnetic_order": "none"}, "run_times": {"this_property": ["Our DFT code, r²SCAN single point with Bader charges (14 atoms, 432 k-points): 30 s on 16 vCPUs (Intel Xeon)."]}}